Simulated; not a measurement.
{"reaction": "Ru(CH3)Cp(CO)2 + SiH3N(CH3)2 → Ru(N(CH3)2)Cp(CO)2 + SiH3CH3", "what": "Exchange of ligands in the gas: CH3 on Ru changes places with N(CH3)2 on the Si of SiH3N(CH3)2.", "abbreviations": {"Cp": "cyclopentadienyl, C5H5"}, "about": "One reaction of two uncharged molecules in the gas. The first is a precursor for atomic layer or chemical vapour deposition, a fragment of one or the product of its earlier exchanges, and the other a co-reactant, etchant, by-product or radical that it may meet. Such reactions run where doses overlap, and are only analogues of those on a surface. The reaction was listed by rule, so the same pair may react faster in another way, and its molecules may never have been made. Each is taken as a monomer, though some, such as BH3 and many of Al's, dimerise. Formulas show which atoms are joined, and no multiple bonds.", "method": {"program": "PySCF 2.15.1, in Gaussian basis sets with density fitting. Elements beyond Kr have scalar-relativistic core potentials, and lighter ones no relativity.", "search": "The learned potential OrbMol-v2 searched each molecule's shapes, conformers and spins. It sought the path from random guesses with the bonds half made, and by drawing the free molecules together, and followed each saddle down on both sides. Isomers of one complex are taken to interconvert freely.", "structures": "The lowest few forms of each molecule and the lowest path's saddles were relaxed in ωB97X-D3(BJ), in def2-TZVP with def2-SVP on C and H. So were that path's intermediates, and the reactants' complex and the deepest one where the potential binds them by over 34 kJ/mol, in one whole spin. That functional also gave the harmonic vibrations (by finite differences), the dipoles, the Mayer bond orders and the Hirshfeld charges, whose free atoms are spherical, spin-restricted Hartree–Fock ones.", "energies": "Single points on those structures in def2-TZVPD, with no counterpoise correction. ωB97M-V is the main method, and each molecule has the spin that is lowest in it. Open shells are unrestricted, and so is a singlet saddle, pair's complex or molecule with a partly filled d shell, where ωB97X-D3(BJ) finds that lower. Those states were tested for stability only in that functional, from which the others start. The d⁰ molecules of Cr, Ru and Os were tested too, unless a doubt says otherwise, but are taken as open shells only where all four functionals prefer that by 8 kJ/mol or more, since exact exchange favours it. Other singlet molecules are restricted and untested. r²SCAN has no exact exchange, and usually puts barriers too low. Spin–orbit coupling is left out, but for the levels of free O, OH and halogen atoms, which are from separate first-order PBE0 runs in our DFT code.", "thermal_terms": "Ideal gases at 1 bar, of rigid rotors with unscaled harmonic vibrations, each in one conformer. The entropy of modes under about 100 cm⁻¹ is damped by Grimme's formula. All the methods share these terms.", "rates": "Transition-state theory from the free reactants over each saddle, with Eckart's tunnelling. That is in series with their meeting, as hard spheres 5 Å across, and with the products' parting, by detailed balance with such a meeting (or for a single product, with its falling apart at kT/h). They're forward rates, in the limit of high pressure, with any complex in a steady state. An error of 10 kJ/mol changes one eightfold at 300 °C. The shared entropies' error can be tenfold too, and isn't in the spread."}, "known_errors": ["Against measurements on small molecules, ωB97M-V missed three of our five marks. Its reaction enthalpies are off by 7 kJ/mol on average (8%) in 27 cases with no transition metal, which passed, and by 20 (24%) in 14 with one, which missed. Its 16 rates of abstraction are off threefold on average, which passed. Its 12 other rates are off twentyfold, and their changes between like cases by 106%, which missed. The worst are its only two of transition metals: Ti(NMe2)4 with NH3 is ten million times too slow, for no known reason, and Fe(CO)4 with H2, which changes spin, 20,000 times too fast. Its 20 activation energies are off by 7 kJ/mol (42%), which missed. In that order CCSD(T), which lacks that Ti case, is off by 6%, 16%, elevenfold, eightfold and 21%. Four more cases have no calculated rate. Nearly all the rates are of silanes and germanes, and none is of Mo, W, Ru, Rh or Ir, nor of an exchange between centres, a silylation, an addition to an oxo or a transfer of O.", "In 47 random cases with a rate, most of them small, a separate search from other random starts gave one over ten times higher in 1 (2%), by 300,000 times, and over ten times lower in 2.", "DFT refines only the potential's lowest saddle for a stage, unless that fails. "], "molecules": {"Ru(CH3)Cp(CO)2": {"spin": "singlet", "reacting_bonds": ["Ru–C 2.12 Å, order 0.94"], "charges_e": ["Ru +0.33"], "dipole_D": 3.07, "symmetry_number": 1}, "SiH3N(CH3)2": {"spin": "singlet", "reacting_bonds": ["Si–N 1.72 Å, order 1.11"], "charges_e": ["Si +0.34"], "dipole_D": 1.06, "symmetry_number": 1}, "Ru(N(CH3)2)Cp(CO)2": {"spin": "singlet", "reacting_bonds": ["Ru–N 2.07 Å, order 0.82"], "charges_e": ["Ru +0.38"], "dipole_D": 3.09, "symmetry_number": 1}, "SiH3CH3": {"spin": "singlet", "reacting_bonds": ["Si–C 1.87 Å, order 1.10"], "charges_e": ["Si +0.31"], "dipole_D": 0.83, "symmetry_number": 3}}, "reaction_enthalpy_at_298_K_kJ_mol": {"ωB97M-V": 64.5, "PW6B95-D3(BJ)": 62.0, "PBE0-D3(BJ)": 62.1, "r²SCAN-D4": 52.2, "range": "12.3 kJ/mol, 20% of their mean size", "signs": "agree"}, "of_which_zero_point_kJ_mol": -3.1, "reaction_entropy_at_298_K_J_mol_K": -23.0, "ωB97M-V_reaction_free_energy_at_1_bar_kJ_mol": {"100 °C": 73.2, "200 °C": 75.7, "300 °C": 78.2, "400 °C": 80.7}, "paths": [{"whole_spin": "singlet", "tries": 264, "path": "The lowest found. A lower one may exist.", "stages": [{"saddle_between": "the reactants' complex and the products' complex, by descents on the potential, whose saddle is like this one", "imaginary_mode_cm-1": "340i", "enthalpy_over_the_free_reactants_at_298_K_kJ_mol": {"ωB97M-V": 242.0, "PW6B95-D3(BJ)": 237.0, "PBE0-D3(BJ)": 235.6, "r²SCAN-D4": 228.4, "range": "13.6 kJ/mol, 6% of their mean size", "signs": "agree"}, "of_which_zero_point_kJ_mol": 4.9, "entropy_at_298_K_J_mol_K": -212.8, "parting": ["Ru–C 2.41 Å, order 0.40", "Si–N 1.87 Å, order 0.70"], "forming": ["Ru–N 2.10 Å, order 0.48", "Si–C 2.16 Å, order 0.65"], "charge_on_the_first_reactants_atoms_e": 0.09, "structure_Å": "Ru 0.00 0.00 0.00; C -1.01 -2.18 0.06; H -0.63 -3.21 0.01; H -0.58 -1.85 1.02; H -2.10 -2.21 0.22; C -1.87 1.13 0.96; H -2.44 1.83 0.35; C -0.64 1.45 1.60; H -0.10 2.39 1.54; C -0.28 0.33 2.40; H 0.60 0.28 3.03; C -1.50 -0.47 2.57; H -1.58 -1.36 3.19; C -2.44 0.00 1.70; H -3.42 -0.43 1.52; C 1.59 -1.00 -0.15; O 2.58 -1.57 -0.14; C 0.91 1.54 -0.43; O 1.50 2.48 -0.74; C 0.41 0.16 -3.02; H 0.48 1.26 -2.99; H 1.40 -0.27 -2.83; H 0.08 -0.15 -4.02; N -0.55 -0.31 -2.00; C -1.87 0.28 -2.27; H -2.19 0.02 -3.30; H -2.60 -0.11 -1.56; H -1.82 1.38 -2.18; Si -0.74 -2.17 -2.09; H 0.59 -2.83 -2.00; H -0.85 -2.03 -3.62; H -1.93 -3.08 -2.00"}]}], "rates": {"°C": [100, 200, 300, 400], "log10_rate_constant_cm3_per_molecule_and_s": {"ωB97M-V": [-51.4, -44.1, -39.3, -35.8], "PW6B95-D3(BJ)": [-50.7, -43.5, -38.8, -35.5], "PBE0-D3(BJ)": [-50.5, -43.4, -38.7, -35.4], "r²SCAN-D4": [-49.5, -42.6, -38.0, -34.8], "range": [1.9, 1.5, 1.3, 1.0]}, "ωB97M-V_log10_chance_per_collision": [-41.9, -34.6, -29.8, -26.4], "ωB97M-V_limited_at_300_°C_by": "a saddle", "ωB97M-V_tunnelling_factor_at_the_highest_saddle": [1.1, 1.0, 1.0, 1.0]}, "run_times": ["search over shapes, conformers and spins, with the learned potential OrbMol-v2, 4 runs (8 to 24 atoms): 14 to 269 s each on 4 vCPUs (AMD EPYC, Intel Xeon).", "ωB97X-D3(BJ) relaxations and vibrations, and single points in four functionals, in PySCF (19 atoms): 2,860 s on 8 vCPUs (AMD EPYC).", "ωB97X-D3(BJ) relaxations and vibrations, and single points in four functionals, in PySCF, 2 runs (8 to 13 atoms): 72 to 245 s each on 4 vCPUs (AMD EPYC).", "ωB97X-D3(BJ) relaxations and vibrations, and single points in four functionals, in PySCF (24 atoms): 2,848 s on 16 vCPUs (AMD EPYC).", "search for a reaction's path, with the learned potential OrbMol-v2, 3 runs (32 atoms): 2,155 to 3,202 s each on 16 vCPUs (AMD EPYC, Intel Xeon).", "ωB97X-D3(BJ) saddle search and vibrations, and single points in four functionals, in PySCF (32 atoms): 4,114 s on 16 vCPUs (AMD EPYC)."]}